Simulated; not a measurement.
{"material": "F-43m CdTe(111)B on Fm-3m Li₂O(111)", "family": "junctions of semiconductors and insulators", "design": {"substrate": "Li2O", "film": "CdTe", "fit": 1}, "method": "One abrupt interface between two stoichiometric slabs in vacuum, at 0 K, with the film strained to the substrate. Indices are on the axes of each space group's standard setting. Each crystal was relaxed beforehand in r²SCAN+rVV10 in VASP. The learned potential PET-MAD ranked its faces and endings, and with D3 chose the arrangement, and but for magnetic metals and some other magnets set the film's thinning and inner displacements and each slab's far face, which DFT holds as they are. r²SCAN+rVV10 in our DFT code (PAW, 480 eV, dipole correction) relaxed up to 6 Å on each side of the interface, and the same atoms of each slab alone, for up to three pairs of endings. The values are those of the pair with the highest work of separation less the cost of its two cuts, which is the potential's less what the bare slabs gain in DFT. Band edges are those of the unstrained bulk crystals in HSE06, plus any spin–orbit shift from r²SCAN in VASP, lined up by the atoms' potentials in each slab's middle, and followed to the interface along any field there.", "check_against_measurements": {"summary": "The valence offsets were compared with published measurements on 103 pairs, whatever face was measured, and the conduction offsets on 40, many of them derived from measured gaps. They were 0.91 and 0.93 eV off (root mean square). Half of the valence offsets were within 0.38 eV, but 19 missed by over 1 eV, and the worst by 3.9 eV. Sorted afterwards, those with a face that is said to be made neutral by a partly filled plane, or with a warning of a field, did no better than predicting no change, and those with a gap of over 6 eV were about 1.2 eV off. The work and the dipole are unchecked. About a fifth of the library was added after this comparison: most of its magnets, ordered alloys and semimetals, every crystal of over 24 atoms, and those with Pr, Nd or a noble gas.", "properties": {"valence offset": {"bar": "missed, with a mean error in a change of 0.92 eV, against a bar of 0.35 and 1.76 for predicting no change", "least_change_taken_as_resolved": "0.95 eV"}, "conduction offset": {"bar": "missed, with a mean error in a change of 0.70 eV, against a bar of 0.35 and 1.42 for predicting no change", "least_change_taken_as_resolved": "0.95 eV"}}}, "known_limit": "Our DFT code often warns that a k-mesh, which is shifted off Γ, lacks the crystal's symmetry. For 107 bulk crystals with that warning, the HSE06 gaps were within 0.1 eV of VASP's. Its effect on the slabs is untested.", "warnings": ["Nothing tests how far the two crystals would react in time, or whether this interface could be grown. Other faces, endings or oxygen contents can give very different values."], "caution": "Some of these results are doubtful; see the notes after them.", "substrate": {"formula": "Li2O", "space_group": "Fm-3m", "lattice_lengths_A": [4.565, 4.565, 4.565], "face": "(111)", "cells_in_the_ending": 1, "outer_planes_before_relaxing": "Li, O at 0.7 Å, Li at 1.3 Å, Li at 2.6 Å", "on_the_relaxed_bare_face": "each element's outermost atom lies at a depth of 0.0 Å for Li and 0.6 Å for O", "hse06_gap_eV": 6.67, "r2scan_rvv10_gap_without_spin_orbit_coupling_eV": 5.72, "spin_orbit_coupling_included": false, "bare_ionisation_energy_eV": 4.97, "bare_electron_affinity_eV": -1.69}, "film": {"formula": "CdTe", "space_group": "F-43m", "lattice_lengths_A": [6.527, 6.527, 6.527], "face": "(111)B", "cells_in_the_ending": 4, "outer_planes_before_relaxing": "Cd, Te₄ at 2.8 Å", "on_the_relaxed_bare_face": "each element's outermost atom lies at a depth of 0.0 Å for Cd and 0.6 Å for Te", "note": "The lattice lengths are the unstrained crystal's, and the bare levels the strained film's.", "hse06_gap_eV": 1.29, "r2scan_rvv10_gap_without_spin_orbit_coupling_eV": 1.17, "spin_orbit_coupling_included": true, "bare_ionisation_energy_eV": 5.39, "bare_electron_affinity_eV": 4.09}, "fit": "4 cells of CdTe(111)B on 9 of Li₂O(111), with [1-10] along [10-1], in 81.2 Å² and 237 atoms; the film is strained by +4.9% and +4.9% in the plane and −3.6% along its normal", "values": {"valence_offset_eV": 0.64, "conduction_offset_eV": -4.73, "work_of_separation_J_per_m2": 0.53, "shortest_distance_across_A": 2.14, "interface_dipole_eV": 1.06, "alignment": "straddling (type I), with the lower conduction edge in CdTe and the higher valence edge in CdTe"}, "standard_errors": {}, "definitions": {"valence_offset_eV": "The film's valence edge less the substrate's.", "conduction_offset_eV": "The film's conduction edge less the substrate's.", "work_of_separation_J_per_m2": "The energy to part the interface into two relaxed slabs, with the film still strained.", "shortest_distance_across_A": "The shortest distance between an atom of the substrate and one of the film.", "interface_dipole_eV": "How far joining raises the film's levels against the substrate's, from where a common vacuum level puts them."}, "search": ["the learned potential PET-MAD, with D3's dispersion, relaxed 32 placings of 2 pairs of endings, and has a work of separation of 0.68 J/m² for this one", "Li₂O ends, before relaxing and in one cell of its face, in Li, O at 0.7 Å, Li at 1.3 Å, Li at 2.6 Å", "CdTe(111)B is made neutral by a partly filled outer plane, and ends, before relaxing and in 4 cells of its face, in Cd, Te₄ at 2.8 Å"], "other_endings": ["in the same DFT with CdTe ending in Te₃, Cd₄ at 0.9 Å, which ranks 0.31 J/m² behind: valence offset −0.19 eV, conduction offset −5.57 eV, dipole +0.69 eV and work of separation 0.20 J/m², with a bare ionisation energy of 5.85 eV for CdTe and Te–Li nearest across (its joined cell's furthest atom, of Cd, moved 0.72 Å; less sure, for states deep in a bare slab's gap)"], "bonding": "shortest distance across 2.14 Å (Cd–O, the film's atom first); contacts within 1.17 times their covalent radii and 0.7 Å of both atoms' shortest: Cd–O 1.2 per nm² at 2.14 Å, Cd–Li 3.7 per nm² at 2.74–2.76 Å, Te–Li 3.7 per nm² at 3.00–3.01 Å", "structure": {"cell_A": [[9.683, 0.0, 0.0], [-4.842, 8.386, 0.0], [0.0, 0.0, 51.84]], "symbols": "Li O Li Li O Li Li O Li Li O Li Li O Li Li O Li Li O Li Li O Li Li O Li Li O Li Li O Li Li O Li Li O Li Li O Li Li O Li Li O Li Li O Li Li O Li Li O Li Li O Li Li O Li Li O Li Li O Li Li O Li Li O Li Li O Li Li O Li Li O Li Li O Li Li O Li Li O Li Li O Li Li O Li Li O Li Li O Li Li O Li Li O Li Li O Li Li O Li Li O Li Li O Li Li O Li Li O Li Li O Li Li O Li Li O Li Li O Li Li O Li Li O Li Li O Li Li O Li Li O Li Li O Li Li O Li Li O Li Li O Li Li O Li Li O Li Li O Li Li O Li Li O Li Li O Li Li O Li Cd Cd Cd Te Te Te Te Cd Cd Cd Cd Te Te Te Te Cd Cd Cd Cd Te Te Te Te Cd Cd Cd Cd Te Te Te Te Cd Cd Cd Cd Te Te Te Te Cd Cd Cd Cd Te Te Te Te Cd", "substrate_atoms": 189, "positions_from_the_learned_potential_A": [[0.0, 1.86, 6.82], [-1.61, 2.79, 7.44], [1.62, 0.93, 8.1], [8.07, 2.79, 9.41], [1.62, 0.93, 10.07], [0.0, 1.86, 10.72], [1.61, 0.93, 12.02], [-0.0, 1.86, 12.68], [-1.61, 2.8, 13.34], [-0.0, 1.86, 14.66], [-1.61, 2.8, 15.32], [1.61, 0.93, 15.98], [-1.61, 2.8, 17.29], [1.61, 0.93, 17.95], [-0.0, 1.86, 18.61], [1.62, 0.94, 19.91], [-0.0, 1.86, 20.54], [-1.62, 2.81, 21.23], [-0.0, 1.81, 22.49], [9.68, 0.0, 23.16], [1.61, 0.93, 23.86], [-1.61, 4.66, 6.82], [-3.23, 5.59, 7.44], [0.0, 3.73, 8.1], [6.46, 5.59, 9.41], [0.0, 3.73, 10.07], [-1.61, 4.66, 10.72], [-0.0, 3.73, 12.02], [-1.61, 4.66, 12.68], [-3.23, 5.59, 13.34], [-1.61, 4.66, 14.66], [-3.23, 5.59, 15.32], [-0.0, 3.73, 15.98], [-3.23, 5.59, 17.29], [-0.0, 3.73, 17.95], [-1.61, 4.66, 18.61], [-0.0, 3.73, 19.92], [-1.59, 4.67, 20.59], [-3.22, 5.58, 21.23], [-1.65, 4.64, 22.65], [8.07, 2.78, 23.17], [-0.0, 3.41, 23.92], [-3.23, 7.45, 6.82], [-4.84, 8.38, 7.44], [-1.61, 6.52, 8.1], [4.84, 8.38, 9.41], [-1.61, 6.52, 10.07], [-3.23, 7.45, 10.72], [-1.61, 6.52, 12.02], [-3.23, 7.45, 12.68], [4.84, 8.39, 13.34], [-3.23, 7.45, 14.66], [-4.84, 8.39, 15.32], [-1.61, 6.52, 15.98], [-4.84, 8.39, 17.29], [-1.61, 6.52, 17.95], [-3.23, 7.45, 18.61], [-1.62, 6.53, 19.92], [-3.23, 7.46, 20.54], [4.84, 8.38, 21.18], [-3.28, 7.48, 22.49], [6.44, 5.6, 23.17], [-1.86, 6.67, 23.9], [3.23, 1.86, 6.82], [1.62, 2.79, 7.44], [4.85, 0.93, 8.1], [1.61, 2.79, 9.41], [4.85, 0.93, 10.07], [3.23, 1.86, 10.72], [4.84, 0.93, 12.02], [3.23, 1.86, 12.68], [1.61, 2.8, 13.34], [3.23, 1.86, 14.66], [1.61, 2.8, 15.32], [4.84, 0.93, 15.98], [1.61, 2.8, 17.29], [4.84, 0.93, 17.95], [3.23, 1.86, 18.61], [4.84, 0.93, 19.92], [3.22, 1.86, 20.54], [1.61, 2.8, 21.23], [3.22, 1.86, 22.52], [3.21, 0.02, 23.15], [4.83, 1.01, 23.88], [1.62, 4.66, 6.82], [0.0, 5.59, 7.44], [3.23, 3.73, 8.1], [0.0, 5.59, 9.41], [3.23, 3.73, 10.07], [1.61, 4.66, 10.72], [3.23, 3.73, 12.02], [1.61, 4.66, 12.68], [0.0, 5.59, 13.34], [1.61, 4.66, 14.66], [0.0, 5.59, 15.32], [3.23, 3.73, 15.98], [0.0, 5.59, 17.29], [3.23, 3.73, 17.95], [1.61, 4.66, 18.61], [3.23, 3.73, 19.92], [1.6, 4.67, 20.59], [0.0, 5.59, 21.22], [1.64, 4.63, 22.64], [1.61, 2.77, 23.16], [3.29, 3.69, 23.88], [0.0, 7.45, 6.82], [-1.61, 8.38, 7.44], [1.62, 6.52, 8.1], [-1.61, 8.38, 9.41], [1.62, 6.52, 10.07], [0.0, 7.45, 10.72], [1.61, 6.52, 12.02], [-0.0, 7.45, 12.68], [-1.61, 8.39, 13.34], [-0.0, 7.45, 14.66], [-1.61, 8.39, 15.32], [1.61, 6.52, 15.98], [-1.61, 8.39, 17.29], [1.61, 6.52, 17.95], [-0.0, 7.45, 18.61], [1.62, 6.52, 19.92], [0.0, 7.44, 20.59], [-1.61, 8.38, 21.23], [-0.01, 7.5, 22.63], [0.01, 5.6, 23.44], [1.85, 6.67, 23.87], [6.46, 1.86, 6.82], [4.84, 2.79, 7.44], [8.07, 0.93, 8.1], [4.84, 2.79, 9.41], [8.07, 0.93, 10.07], [6.46, 1.86, 10.72], [8.07, 0.93, 12.02], [6.46, 1.86, 12.68], [4.84, 2.8, 13.34], [6.46, 1.86, 14.66], [4.84, 2.8, 15.32], [8.07, 0.93, 15.98], [4.84, 2.8, 17.29], [8.07, 0.93, 17.95], [6.46, 1.86, 18.61], [8.06, 0.94, 19.91], [6.46, 1.87, 20.54], [4.84, 2.8, 21.2], [6.45, 1.87, 22.52], [6.47, 0.02, 23.16], [8.06, 0.94, 23.87], [4.84, 4.66, 6.82], [3.23, 5.59, 7.44], [6.46, 3.73, 8.1], [3.23, 5.59, 9.41], [6.46, 3.73, 10.07], [4.84, 4.66, 10.72], [6.46, 3.73, 12.02], [4.84, 4.66, 12.68], [3.23, 5.59, 13.34], [4.84, 4.66, 14.66], [3.23, 5.59, 15.32], [6.46, 3.73, 15.98], [3.23, 5.59, 17.29], [6.46, 3.73, 17.95], [4.84, 4.66, 18.61], [6.46, 3.73, 19.92], [4.84, 4.66, 20.54], [3.22, 5.59, 21.23], [4.84, 4.66, 22.53], [4.84, 2.8, 23.1], [6.39, 3.69, 23.9], [3.23, 7.45, 6.82], [1.62, 8.38, 7.44], [4.85, 6.52, 8.1], [1.61, 8.38, 9.41], [4.85, 6.52, 10.07], [3.23, 7.45, 10.72], [4.84, 6.52, 12.02], [3.23, 7.45, 12.68], [1.61, 8.39, 13.34], [3.23, 7.45, 14.66], [1.61, 8.39, 15.32], [4.84, 6.52, 15.98], [1.61, 8.39, 17.29], [4.84, 6.52, 17.95], [3.23, 7.45, 18.61], [4.84, 6.51, 19.91], [3.23, 7.46, 20.55], [1.61, 8.38, 21.23], [3.28, 7.49, 22.5], [3.25, 5.59, 23.16], [4.84, 6.51, 23.88], [4.73, 2.95, 45.01], [0.24, 2.95, 45.01], [2.49, 6.83, 45.01], [7.33, 1.45, 44.98], [2.49, 1.29, 45.02], [5.05, 5.73, 45.02], [-0.07, 5.73, 45.02], [7.34, 1.45, 42.12], [2.5, 1.44, 42.19], [4.93, 5.65, 42.18], [0.07, 5.65, 42.18], [0.08, 0.05, 41.37], [4.92, 0.05, 41.37], [-2.35, 4.25, 41.37], [2.5, 4.25, 41.37], [0.07, 0.05, 38.53], [4.91, 0.05, 38.53], [-2.35, 4.24, 38.53], [2.49, 4.24, 38.53], [-2.35, 7.04, 37.73], [2.5, 7.04, 37.73], [0.08, 2.85, 37.73], [4.92, 2.85, 37.73], [-2.35, 7.04, 34.9], [2.49, 7.04, 34.9], [0.07, 2.85, 34.9], [4.91, 2.85, 34.9], [0.08, 5.64, 34.1], [4.92, 5.64, 34.1], [2.5, 1.45, 34.1], [7.34, 1.45, 34.1], [0.07, 5.64, 31.27], [4.91, 5.64, 31.27], [2.49, 1.45, 31.27], [7.34, 1.45, 31.27], [2.5, 4.24, 30.52], [-2.35, 4.25, 30.54], [4.91, 0.06, 30.52], [0.07, 0.05, 30.38], [2.63, 4.17, 27.72], [7.24, 4.19, 27.73], [4.91, 0.18, 27.71], [0.04, 0.02, 27.55], [4.94, 2.85, 26.66], [0.08, 2.94, 26.79], [2.37, 6.97, 26.74], [-2.26, 6.99, 26.76], [0.03, 5.6, 25.6]], "relaxed_positions_A": [[0.0, 1.86, 6.82], [-1.61, 2.79, 7.44], [1.62, 0.93, 8.1], [8.07, 2.79, 9.41], [1.62, 0.93, 10.07], [0.0, 1.86, 10.72], [1.61, 0.93, 12.02], [0.0, 1.86, 12.68], [-1.61, 2.8, 13.34], [0.0, 1.86, 14.66], [-1.61, 2.8, 15.32], [1.61, 0.93, 15.98], [-1.61, 2.8, 17.29], [1.61, 0.93, 17.95], [0.0, 1.86, 18.61], [1.63, 0.94, 19.92], [0.0, 1.86, 20.56], [-1.61, 2.8, 21.25], [0.0, 1.8, 22.51], [9.68, 0.0, 23.2], [1.62, 0.94, 23.9], [-1.61, 4.66, 6.82], [-3.23, 5.59, 7.44], [0.0, 3.73, 8.1], [6.46, 5.59, 9.41], [0.0, 3.73, 10.07], [-1.61, 4.66, 10.72], [0.0, 3.73, 12.02], [-1.61, 4.66, 12.68], [-3.23, 5.59, 13.34], [-1.61, 4.66, 14.66], [-3.23, 5.59, 15.32], [0.0, 3.73, 15.98], [-3.23, 5.59, 17.29], [0.0, 3.73, 17.95], [-1.61, 4.66, 18.61], [0.0, 3.72, 19.93], [-1.59, 4.67, 20.61], [-3.22, 5.59, 21.25], [-1.64, 4.64, 22.66], [8.07, 2.78, 23.2], [0.0, 3.44, 23.93], [-3.23, 7.45, 6.82], [-4.84, 8.38, 7.44], [-1.61, 6.52, 8.1], [4.84, 8.38, 9.41], [-1.61, 6.52, 10.07], [-3.23, 7.45, 10.72], [-1.61, 6.52, 12.02], [-3.23, 7.45, 12.68], [4.84, 8.39, 13.34], [-3.23, 7.45, 14.66], [-4.84, 8.39, 15.32], [-1.61, 6.52, 15.98], [-4.84, 8.39, 17.29], [-1.61, 6.52, 17.95], [-3.23, 7.45, 18.61], [-1.62, 6.53, 19.93], [-3.23, 7.46, 20.57], [4.84, 8.39, 21.18], [-3.28, 7.48, 22.51], [6.44, 5.6, 23.21], [-1.85, 6.67, 23.93], [3.23, 1.86, 6.82], [1.62, 2.79, 7.44], [4.85, 0.93, 8.1], [1.61, 2.79, 9.41], [4.85, 0.93, 10.07], [3.23, 1.86, 10.72], [4.84, 0.93, 12.02], [3.23, 1.86, 12.68], [1.61, 2.8, 13.34], [3.23, 1.86, 14.66], [1.61, 2.8, 15.32], [4.84, 0.93, 15.98], [1.61, 2.8, 17.29], [4.84, 0.93, 17.95], [3.23, 1.86, 18.61], [4.84, 0.93, 19.93], [3.23, 1.86, 20.56], [1.62, 2.8, 21.25], [3.23, 1.87, 22.54], [3.22, 0.02, 23.2], [4.84, 1.0, 23.9], [1.62, 4.66, 6.82], [0.0, 5.59, 7.44], [3.23, 3.73, 8.1], [0.0, 5.59, 9.41], [3.23, 3.73, 10.07], [1.61, 4.66, 10.72], [3.23, 3.73, 12.02], [1.61, 4.66, 12.68], [0.0, 5.59, 13.34], [1.61, 4.66, 14.66], [0.0, 5.59, 15.32], [3.23, 3.73, 15.98], [0.0, 5.59, 17.29], [3.23, 3.73, 17.95], [1.61, 4.66, 18.61], [3.23, 3.73, 19.93], [1.6, 4.67, 20.61], [0.0, 5.59, 21.2], [1.64, 4.64, 22.65], [1.62, 2.78, 23.2], [3.29, 3.69, 23.9], [0.0, 7.45, 6.82], [-1.61, 8.38, 7.44], [1.62, 6.52, 8.1], [-1.61, 8.38, 9.41], [1.62, 6.52, 10.07], [0.0, 7.45, 10.72], [1.61, 6.52, 12.02], [0.0, 7.45, 12.68], [-1.61, 8.39, 13.34], [0.0, 7.45, 14.66], [-1.61, 8.39, 15.32], [1.61, 6.52, 15.98], [-1.61, 8.39, 17.29], [1.61, 6.52, 17.95], [0.0, 7.45, 18.61], [1.62, 6.53, 19.93], [0.0, 7.43, 20.61], [-1.61, 8.38, 21.25], [0.0, 7.49, 22.65], [0.01, 5.6, 23.51], [1.86, 6.67, 23.91], [6.46, 1.86, 6.82], [4.84, 2.79, 7.44], [8.07, 0.93, 8.1], [4.84, 2.79, 9.41], [8.07, 0.93, 10.07], [6.46, 1.86, 10.72], [8.07, 0.93, 12.02], [6.46, 1.86, 12.68], [4.84, 2.8, 13.34], [6.46, 1.86, 14.66], [4.84, 2.8, 15.32], [8.07, 0.93, 15.98], [4.84, 2.8, 17.29], [8.07, 0.93, 17.95], [6.46, 1.86, 18.61], [8.06, 0.94, 19.92], [6.46, 1.86, 20.56], [4.84, 2.8, 21.22], [6.46, 1.87, 22.54], [6.47, 0.02, 23.2], [8.06, 0.94, 23.9], [4.84, 4.66, 6.82], [3.23, 5.59, 7.44], [6.46, 3.73, 8.1], [3.23, 5.59, 9.41], [6.46, 3.73, 10.07], [4.84, 4.66, 10.72], [6.46, 3.73, 12.02], [4.84, 4.66, 12.68], [3.23, 5.59, 13.34], [4.84, 4.66, 14.66], [3.23, 5.59, 15.32], [6.46, 3.73, 15.98], [3.23, 5.59, 17.29], [6.46, 3.73, 17.95], [4.84, 4.66, 18.61], [6.46, 3.73, 19.93], [4.84, 4.66, 20.56], [3.22, 5.59, 21.25], [4.84, 4.66, 22.54], [4.84, 2.8, 23.14], [6.4, 3.69, 23.91], [3.23, 7.45, 6.82], [1.62, 8.38, 7.44], [4.85, 6.52, 8.1], [1.61, 8.38, 9.41], [4.85, 6.52, 10.07], [3.23, 7.45, 10.72], [4.84, 6.52, 12.02], [3.23, 7.45, 12.68], [1.61, 8.39, 13.34], [3.23, 7.45, 14.66], [1.61, 8.39, 15.32], [4.84, 6.52, 15.98], [1.61, 8.39, 17.29], [4.84, 6.52, 17.95], [3.23, 7.45, 18.61], [4.84, 6.51, 19.92], [3.23, 7.46, 20.56], [1.61, 8.39, 21.25], [3.28, 7.49, 22.51], [3.25, 5.59, 23.2], [4.84, 6.51, 23.9], [4.71, 2.95, 45.05], [0.23, 2.95, 45.06], [2.47, 6.83, 45.05], [7.31, 1.45, 45.03], [2.47, 1.29, 45.07], [5.03, 5.72, 45.06], [-0.09, 5.72, 45.06], [7.32, 1.45, 42.17], [2.48, 1.43, 42.23], [4.91, 5.65, 42.23], [0.05, 5.65, 42.23], [0.06, 0.05, 41.41], [4.9, 0.05, 41.41], [-2.36, 4.24, 41.41], [2.48, 4.24, 41.41], [0.05, 0.05, 38.58], [4.9, 0.05, 38.58], [-2.37, 4.24, 38.58], [2.48, 4.24, 38.58], [-2.36, 7.04, 37.78], [2.48, 7.04, 37.78], [0.06, 2.85, 37.78], [4.9, 2.85, 37.78], [-2.37, 7.04, 34.95], [2.48, 7.04, 34.95], [0.05, 2.84, 34.95], [4.9, 2.84, 34.95], [0.06, 5.64, 34.15], [4.9, 5.64, 34.15], [2.48, 1.45, 34.15], [7.32, 1.45, 34.15], [0.05, 5.64, 31.31], [4.9, 5.64, 31.31], [2.48, 1.45, 31.31], [7.32, 1.45, 31.31], [2.48, 4.24, 30.6], [-2.37, 4.24, 30.61], [4.9, 0.05, 30.6], [0.05, 0.05, 30.39], [2.6, 4.16, 27.8], [7.2, 4.15, 27.8], [4.91, 0.19, 27.79], [0.05, 0.02, 27.53], [4.9, 2.84, 26.74], [0.06, 2.95, 26.9], [2.36, 6.96, 26.87], [-2.26, 6.97, 26.89], [0.03, 5.6, 25.65]], "largest_force_eV_per_A": 0.061}, "notes_on_the_results": {"warnings": ["CdTe's bare levels, and so the dipole, are those of its partly filled plane, and may be far from a real surface's. So may the line-up, where the crystals hardly bond.", "The joined cell has rearranged, moving an atom of Cd in CdTe by 3.2 Å, and another search could end elsewhere.", "Alone, the slab of CdTe has rearranged, moving an atom of Cd by 3.4 Å, much as in the joined cell. Its bare levels are that slab's, and the work is measured against it."]}, "run_times": ["structure search with the learned potential PET-MAD and D3 (237 atoms): 836 s on 16 vCPUs (AMD EPYC).", "r²SCAN+rVV10 potentials and edges of a bulk crystal in our DFT code, 2 runs (2 to 3 atoms): 4 s each on 16 vCPUs (AMD EPYC).", "HSE06 band edges of a bulk crystal in our DFT code, 2 runs (2 to 3 atoms): 4 to 9 s each on 16 vCPUs (AMD EPYC).", "r²SCAN+rVV10 relaxation of a slab in our DFT code, 5 runs (48 to 237 atoms): 44 to 647 s each on 16 vCPUs (AMD EPYC, Intel Xeon).", "r²SCAN+rVV10 single point of a slab in our DFT code, 5 runs (48 to 237 atoms): 54 to 755 s each on 16 vCPUs (AMD EPYC)."]}